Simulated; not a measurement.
{"material": "Pnma LaRhO₃(001) on Fm-3m PbTe(110)", "family": "junctions of semiconductors and insulators", "design": {"substrate": "PbTe", "film": "LaRhO3", "fit": 1}, "method": "One abrupt interface between two stoichiometric slabs in vacuum, at 0 K, with the film strained to the substrate. Indices are on the axes of each space group's standard setting. Each crystal was relaxed beforehand in r²SCAN+rVV10 in VASP. The learned potential PET-MAD ranked its faces and endings, and with D3 chose the arrangement, and but for magnetic metals and some other magnets set the film's thinning and inner displacements and each slab's far face, which DFT holds as they are. r²SCAN+rVV10 in our DFT code (PAW, 480 eV, dipole correction) relaxed up to 6 Å on each side of the interface, and the same atoms of each slab alone, for up to three pairs of endings. The values are those of the pair with the highest work of separation less the cost of its two cuts, which is the potential's less what the bare slabs gain in DFT. Band edges are those of the unstrained bulk crystals in HSE06, plus any spin–orbit shift, lined up by the atoms' potentials in each slab's middle, and followed to the interface along any field there. The spin–orbit shifts of PbTe are HSE06's own, on that build. They're how far the whole zone's edges move, against the mean potential, when the coupling is turned on. The spin–orbit shifts of LaRhO₃ are from r²SCAN in VASP.", "check_against_measurements": {"summary": "The valence offsets were compared with published measurements on 103 pairs, whatever face was measured, and the conduction offsets on 40, many of them derived from measured gaps. They were 0.91 and 0.93 eV off (root mean square). Half of the valence offsets were within 0.38 eV, but 19 missed by over 1 eV, and the worst by 3.9 eV. Sorted afterwards, those with a face that is said to be made neutral by a partly filled plane, or with a warning of a field, did no better than predicting no change, and those with a gap of over 6 eV were about 1.2 eV off. The work and the dipole are unchecked. About a fifth of the library was added after this comparison: most of its magnets, ordered alloys and semimetals, every crystal of over 24 atoms, and those with Pr, Nd or a noble gas.", "properties": {"valence offset": {"bar": "missed, with a mean error in a change of 0.92 eV, against a bar of 0.35 and 1.76 for predicting no change", "least_change_taken_as_resolved": "0.95 eV"}, "conduction offset": {"bar": "missed, with a mean error in a change of 0.70 eV, against a bar of 0.35 and 1.42 for predicting no change", "least_change_taken_as_resolved": "0.95 eV"}}}, "known_limit": "Our DFT code often warns that a k-mesh, which is shifted off Γ, lacks the crystal's symmetry. For 107 bulk crystals with that warning, the HSE06 gaps were within 0.1 eV of VASP's. Its effect on the slabs is untested.", "warnings": ["Nothing tests how far the two crystals would react in time, or whether this interface could be grown. Other faces, endings or oxygen contents can give very different values."], "caution": "Some of these results are doubtful; see the notes after them.", "substrate": {"formula": "PbTe", "space_group": "Fm-3m", "lattice_lengths_A": [6.508, 6.508, 6.508], "face": "(110)", "cells_in_the_ending": 1, "outer_planes_before_relaxing": "PbTe, PbTe at 2.3 Å", "on_the_relaxed_bare_face": "each element's outermost atom lies at a depth of 0.0 Å for Te and 0.2 Å for Pb", "hse06_gap_eV": 0.2, "r2scan_rvv10_gap_without_spin_orbit_coupling_eV": 1.03, "spin_orbit_coupling_included": true, "bare_ionisation_energy_eV": 4.74, "bare_electron_affinity_eV": 4.54}, "film": {"formula": "LaRhO3", "space_group": "Pnma", "lattice_lengths_A": [5.721, 7.881, 5.514], "face": "(001)", "cells_in_the_ending": 1, "outer_planes_before_relaxing": "O₂, O at 0.5 Å, La₂Rh₂ at 1.1 Å, O at 1.6 Å", "on_the_relaxed_bare_face": "each element's outermost atom lies at a depth of 0.0 Å for O, 0.6 Å for La and 1.1 Å for Rh", "note": "The lattice lengths are the unstrained crystal's, and the bare levels the strained film's.", "hse06_gap_eV": 2.15, "r2scan_rvv10_gap_without_spin_orbit_coupling_eV": 0.87, "spin_orbit_coupling_included": true, "bare_ionisation_energy_eV": 5.43, "bare_electron_affinity_eV": 3.29}, "fit": "2 cells of LaRhO₃(001) on 3 of PbTe(110), with [010] along [1-1-2], in 89.8 Å² and 220 atoms; the film is strained by +1.1% and −1.5% in the plane and +0.4% along its normal", "values": {"valence_offset_eV": -1.2, "conduction_offset_eV": 0.75, "work_of_separation_J_per_m2": 0.89, "shortest_distance_across_A": 2.34, "interface_dipole_eV": -0.51, "alignment": "straddling (type I), with the lower conduction edge in PbTe and the higher valence edge in PbTe"}, "standard_errors": {}, "definitions": {"valence_offset_eV": "The film's valence edge less the substrate's.", "conduction_offset_eV": "The film's conduction edge less the substrate's.", "work_of_separation_J_per_m2": "The energy to part the interface into two relaxed slabs, with the film still strained.", "shortest_distance_across_A": "The shortest distance between an atom of the substrate and one of the film.", "interface_dipole_eV": "How far joining raises the film's levels against the substrate's, from where a common vacuum level puts them."}, "search": ["the learned potential PET-MAD, with D3's dispersion, relaxed 32 placings, and has a work of separation of 0.99 J/m² for this one", "PbTe ends, before relaxing and in one cell of its face, in PbTe, PbTe at 2.3 Å", "LaRhO₃ ends, before relaxing and in one cell of its face, in O₂, O at 0.5 Å, La₂Rh₂ at 1.1 Å, O at 1.6 Å"], "other_endings": [], "bonding": "shortest distance across 2.34 Å (O–Pb, the film's atom first); contacts within 1.17 times their covalent radii and 0.7 Å of both atoms' shortest: O–Pb 3.3 per nm² at 2.34–2.44 Å, Rh–Te 2.2 per nm² at 2.63–2.66 Å, Rh–Pb 1.1 per nm² at 2.82 Å, La–Te 1.1 per nm² at 3.37 Å", "structure": {"cell_A": [[4.602, 6.508, 0.0], [-9.203, 6.508, 0.0], [0.0, 0.0, 57.6]], "symbols": "Pb Te Pb Te Pb Te Pb Te Pb Te Pb Te Pb Te Pb Te Pb Te Pb Te Pb Te Pb Te Pb Te Pb Te Pb Te Pb Te Pb Te Pb Te Pb Te Pb Te Pb Te Pb Te Pb Te Pb Te Pb Te Pb Te Pb Te Pb Te Pb Te Pb Te O O O La Rh Rh La O O O O O O La Rh Rh La O O O O O O La Rh Rh La O O O O O O La Rh Rh La O O O O O O La Rh Rh La O O O O O O La Rh Rh La O O O O O O La Rh Rh La O O O O O O La Rh Rh La O O O O O O La Rh Rh La O O O O O O La Rh Rh La O O O O O O La Rh Rh La O O O O O O La Rh Rh La O O O O O O La Rh Rh La O O O O O O La Rh Rh La O O O O O O La Rh Rh La O O O O O O La Rh Rh La O O O", "substrate_atoms": 60, "positions_from_the_learned_potential_A": [[-2.3, 9.92, 7.02], [-6.9, 6.44, 6.84], [-4.6, 6.51, 8.95], [-4.6, 9.74, 9.07], [-2.3, 9.76, 11.48], [-6.9, 6.51, 11.48], [-4.6, 13.02, 13.78], [-4.6, 9.76, 13.78], [-2.3, 9.76, 16.08], [-2.3, 6.51, 16.08], [-4.6, 6.51, 18.38], [-4.6, 9.76, 18.38], [-2.3, 9.76, 20.69], [-6.9, 6.51, 20.69], [-4.6, 6.51, 22.99], [-4.6, 9.76, 22.99], [-2.18, 10.25, 27.08], [-2.3, 6.56, 25.27], [-4.8, 7.09, 27.56], [-5.22, 10.08, 27.87], [2.3, 3.42, 7.02], [2.3, 6.44, 6.84], [-4.6, 13.01, 8.95], [-0.0, 3.23, 9.07], [-6.9, 9.76, 11.48], [2.3, 6.51, 11.48], [0.0, 6.51, 13.78], [0.0, 3.25, 13.78], [-6.9, 9.76, 16.08], [-6.9, 6.51, 16.08], [0.0, 0.0, 18.38], [-0.0, 3.25, 18.38], [-6.9, 9.76, 20.69], [2.3, 6.51, 20.69], [0.0, 0.0, 22.99], [0.0, 3.25, 22.99], [2.27, 3.31, 25.15], [-6.94, 6.42, 25.28], [-0.04, 0.42, 27.62], [0.04, 3.34, 27.17], [-2.3, 3.42, 7.02], [-2.3, 6.44, 6.84], [-0.0, 6.51, 8.95], [-0.0, 9.74, 9.07], [-2.3, 3.25, 11.48], [-2.3, 6.51, 11.48], [-4.6, 6.51, 13.78], [-0.0, 9.76, 13.78], [-2.3, 3.25, 16.08], [2.3, 6.51, 16.08], [-0.0, 6.51, 18.38], [-4.6, 3.25, 18.38], [-2.3, 3.25, 20.69], [-2.3, 6.51, 20.69], [-0.0, 6.51, 22.99], [-0.0, 9.76, 22.99], [-2.34, 3.44, 25.27], [2.34, 6.48, 25.24], [0.14, 6.37, 27.81], [-3.7, 3.05, 28.09], [-5.54, 9.67, 50.76], [-8.03, 6.15, 50.76], [1.03, 2.38, 50.23], [1.04, 7.26, 49.9], [-0.09, 0.77, 49.73], [2.18, 3.97, 49.73], [-6.18, 7.48, 50.04], [3.05, 5.83, 49.49], [0.43, 4.75, 48.76], [-1.4, 2.15, 48.76], [-6.49, 9.78, 47.97], [-8.44, 7.01, 47.97], [-3.81, 10.69, 47.61], [0.56, 2.72, 47.15], [-7.17, 5.75, 47.08], [-4.88, 8.99, 47.08], [3.41, 5.58, 47.02], [-1.37, 4.09, 46.53], [1.33, 5.11, 45.97], [-1.44, 1.19, 45.97], [-5.56, 9.97, 45.38], [-8.31, 6.08, 45.37], [0.94, 2.45, 44.82], [1.14, 7.19, 44.37], [-0.29, 0.87, 44.29], [2.02, 4.13, 44.29], [-6.31, 7.57, 44.22], [3.1, 5.8, 43.77], [0.39, 4.78, 43.21], [-1.47, 2.17, 43.22], [-6.51, 9.67, 42.6], [-8.37, 7.05, 42.6], [-3.8, 10.68, 42.05], [0.59, 2.69, 41.6], [-7.19, 5.75, 41.53], [-4.89, 9.01, 41.53], [3.44, 5.56, 41.45], [-1.36, 4.08, 41.0], [1.34, 5.09, 40.44], [-1.41, 1.2, 40.45], [-5.56, 9.97, 39.84], [-8.31, 6.08, 39.83], [0.94, 2.45, 39.28], [1.14, 7.19, 38.83], [-0.29, 0.87, 38.76], [2.02, 4.13, 38.76], [-6.31, 7.57, 38.69], [3.1, 5.8, 38.23], [0.39, 4.78, 37.68], [-1.47, 2.17, 37.69], [-6.51, 9.67, 37.07], [-8.37, 7.05, 37.06], [-3.8, 10.68, 36.51], [0.59, 2.69, 36.06], [-7.19, 5.75, 35.99], [-4.89, 9.01, 35.99], [3.44, 5.56, 35.91], [-1.36, 4.08, 35.47], [1.34, 5.09, 34.91], [-1.41, 1.2, 34.91], [-5.52, 9.95, 34.32], [-8.29, 6.11, 34.29], [0.94, 2.47, 33.76], [1.09, 7.2, 33.27], [-0.28, 0.91, 33.23], [2.04, 4.11, 33.26], [-6.33, 7.56, 33.09], [3.12, 5.81, 32.8], [0.5, 4.84, 32.25], [-1.59, 2.09, 32.25], [-6.47, 9.7, 31.48], [-8.3, 7.16, 31.55], [-3.8, 10.7, 30.91], [0.6, 2.8, 30.45], [-7.34, 5.83, 30.24], [-4.83, 9.0, 30.29], [3.34, 5.62, 30.54], [-1.28, 4.06, 30.41], [1.29, 5.17, 29.48], [-1.21, 1.25, 29.53], [-0.94, 6.41, 50.76], [-3.43, 2.9, 50.76], [-3.57, 5.64, 50.23], [-3.56, 10.51, 49.9], [-4.69, 4.02, 49.73], [-2.43, 7.22, 49.73], [-1.58, 4.23, 50.04], [-1.55, 9.09, 49.49], [-4.17, 8.0, 48.76], [-6.01, 5.41, 48.76], [-1.89, 6.52, 47.97], [-3.84, 3.76, 47.97], [0.79, 7.44, 47.61], [-4.05, 5.97, 47.15], [-2.57, 2.5, 47.08], [-0.28, 5.74, 47.08], [-1.2, 8.84, 47.02], [-5.97, 7.34, 46.53], [-3.27, 8.36, 45.97], [-6.04, 4.45, 45.97], [-0.96, 6.72, 45.38], [-3.71, 2.82, 45.37], [-3.66, 5.7, 44.82], [-3.46, 10.44, 44.37], [-4.89, 4.12, 44.29], [-2.59, 7.38, 44.29], [-1.71, 4.32, 44.22], [-1.5, 9.05, 43.77], [-4.21, 8.03, 43.21], [-6.07, 5.43, 43.22], [-1.91, 6.41, 42.6], [-3.77, 3.8, 42.6], [0.8, 7.43, 42.05], [-4.01, 5.94, 41.6], [-2.59, 2.5, 41.53], [-0.28, 5.75, 41.53], [-1.16, 8.81, 41.45], [-5.97, 7.33, 41.0], [-3.26, 8.35, 40.44], [-6.02, 4.45, 40.45], [-0.96, 6.72, 39.84], [-3.71, 2.82, 39.83], [-3.66, 5.7, 39.28], [-3.46, 10.44, 38.83], [-4.89, 4.12, 38.76], [-2.59, 7.38, 38.76], [-1.71, 4.32, 38.69], [-1.5, 9.05, 38.23], [-4.21, 8.03, 37.68], [-6.07, 5.43, 37.69], [-1.91, 6.41, 37.07], [-3.77, 3.8, 37.06], [0.8, 7.43, 36.51], [-4.01, 5.94, 36.06], [-2.59, 2.5, 35.99], [-0.28, 5.75, 35.99], [-1.16, 8.81, 35.91], [-5.97, 7.33, 35.47], [-3.26, 8.35, 34.91], [-6.02, 4.45, 34.91], [-0.99, 6.73, 34.31], [-3.75, 2.79, 34.35], [-3.63, 5.67, 33.74], [-3.49, 10.5, 33.26], [-4.89, 4.13, 33.24], [-2.63, 7.39, 33.22], [-1.68, 4.32, 33.04], [-1.58, 9.1, 32.74], [-4.23, 8.01, 32.09], [-6.0, 5.39, 32.1], [-1.99, 6.49, 31.51], [-3.86, 3.76, 31.48], [0.56, 7.61, 30.93], [-4.07, 5.89, 30.58], [-2.6, 2.46, 30.42], [-0.33, 5.89, 30.46], [-1.44, 8.97, 30.45], [-5.93, 7.29, 29.68], [-3.32, 8.02, 29.31], [-6.26, 4.63, 29.08]], "relaxed_positions_A": [[-2.3, 9.92, 7.02], [-6.9, 6.44, 6.84], [-4.6, 6.51, 8.95], [-4.6, 9.74, 9.07], [-2.3, 9.76, 11.48], [-6.9, 6.51, 11.48], [-4.6, 13.02, 13.78], [-4.6, 9.76, 13.78], [-2.3, 9.76, 16.08], [-2.3, 6.51, 16.08], [-4.6, 6.51, 18.38], [-4.6, 9.76, 18.38], [-2.3, 9.76, 20.69], [-6.9, 6.51, 20.69], [-4.6, 6.51, 22.99], [-4.6, 9.76, 22.99], [-2.09, 10.26, 27.15], [-2.22, 6.69, 25.37], [-4.66, 7.09, 27.5], [-5.19, 10.01, 27.9], [2.3, 3.42, 7.02], [2.3, 6.44, 6.84], [-4.6, 13.01, 8.95], [-0.0, 3.23, 9.07], [-6.9, 9.76, 11.48], [2.3, 6.51, 11.48], [0.0, 6.51, 13.78], [0.0, 3.25, 13.78], [-6.9, 9.76, 16.08], [-6.9, 6.51, 16.08], [0.0, 0.0, 18.38], [0.0, 3.25, 18.38], [-6.9, 9.76, 20.69], [2.3, 6.51, 20.69], [0.0, 0.0, 22.99], [0.0, 3.25, 22.99], [2.29, 3.24, 25.1], [-6.95, 6.41, 25.33], [-0.15, 0.42, 27.45], [0.04, 3.3, 27.13], [-2.3, 3.42, 7.02], [-2.3, 6.44, 6.84], [-0.0, 6.51, 8.95], [-0.0, 9.74, 9.07], [-2.3, 3.25, 11.48], [-2.3, 6.51, 11.48], [-4.6, 6.51, 13.78], [0.0, 9.76, 13.78], [-2.3, 3.25, 16.08], [2.3, 6.51, 16.08], [0.0, 6.51, 18.38], [-4.6, 3.25, 18.38], [-2.3, 3.25, 20.69], [-2.3, 6.51, 20.69], [0.0, 6.51, 22.99], [0.0, 9.76, 22.99], [-2.34, 3.54, 25.18], [2.29, 6.48, 25.35], [0.17, 6.3, 27.76], [-3.68, 2.88, 28.03], [-5.6, 9.68, 50.74], [-8.09, 6.17, 50.74], [0.98, 2.39, 50.22], [0.98, 7.27, 49.88], [-0.14, 0.78, 49.71], [2.12, 3.98, 49.71], [-6.24, 7.49, 50.02], [3.0, 5.84, 49.48], [0.38, 4.76, 48.74], [-1.46, 2.16, 48.75], [-6.55, 9.79, 47.96], [-8.5, 7.03, 47.96], [-3.87, 10.71, 47.59], [0.5, 2.73, 47.13], [-7.23, 5.76, 47.06], [-4.93, 9.01, 47.06], [3.35, 5.6, 47.0], [-1.43, 4.1, 46.51], [1.28, 5.12, 45.95], [-1.49, 1.2, 45.95], [-5.62, 9.99, 45.36], [-8.36, 6.09, 45.35], [0.88, 2.46, 44.8], [1.09, 7.2, 44.35], [-0.34, 0.88, 44.28], [1.96, 4.14, 44.28], [-6.37, 7.58, 44.21], [3.04, 5.81, 43.75], [0.34, 4.79, 43.2], [-1.52, 2.18, 43.21], [-6.57, 9.68, 42.59], [-8.43, 7.07, 42.58], [-3.86, 10.69, 42.03], [0.54, 2.7, 41.59], [-7.24, 5.76, 41.51], [-4.94, 9.02, 41.51], [3.39, 5.57, 41.44], [-1.42, 4.09, 40.99], [1.28, 5.11, 40.43], [-1.47, 1.21, 40.44], [-5.62, 9.99, 39.83], [-8.36, 6.09, 39.82], [0.88, 2.46, 39.26], [1.09, 7.2, 38.81], [-0.34, 0.88, 38.74], [1.96, 4.14, 38.74], [-6.37, 7.58, 38.67], [3.04, 5.81, 38.22], [0.34, 4.79, 37.66], [-1.52, 2.18, 37.67], [-6.57, 9.68, 37.05], [-8.43, 7.07, 37.05], [-3.86, 10.69, 36.5], [0.54, 2.7, 36.05], [-7.24, 5.76, 35.98], [-4.94, 9.02, 35.97], [3.39, 5.57, 35.9], [-1.42, 4.09, 35.45], [1.28, 5.11, 34.89], [-1.47, 1.21, 34.9], [-5.64, 9.95, 34.3], [-8.34, 6.11, 34.29], [0.86, 2.51, 33.71], [1.07, 7.23, 33.3], [-0.31, 0.91, 33.22], [1.98, 4.14, 33.21], [-6.37, 7.62, 33.1], [3.09, 5.81, 32.79], [0.43, 4.91, 32.23], [-1.59, 2.08, 32.2], [-6.49, 9.69, 31.48], [-8.33, 7.13, 31.53], [-3.8, 10.68, 30.95], [0.56, 2.78, 30.41], [-7.15, 5.75, 30.4], [-4.81, 8.96, 30.32], [3.35, 5.62, 30.52], [-1.39, 4.08, 30.47], [1.32, 5.08, 29.48], [-1.21, 1.23, 29.49], [-1.0, 6.43, 50.74], [-3.48, 2.91, 50.74], [-3.63, 5.65, 50.22], [-3.62, 10.53, 49.88], [-4.74, 4.04, 49.71], [-2.48, 7.23, 49.71], [-1.64, 4.24, 50.02], [-1.61, 9.1, 49.48], [-4.22, 8.01, 48.74], [-6.06, 5.42, 48.75], [-1.94, 6.54, 47.96], [-3.9, 3.77, 47.96], [0.73, 7.45, 47.59], [-4.1, 5.99, 47.13], [-2.62, 2.51, 47.06], [-0.33, 5.75, 47.06], [-1.25, 8.85, 47.0], [-6.03, 7.35, 46.51], [-3.33, 8.37, 45.95], [-6.09, 4.46, 45.95], [-1.02, 6.73, 45.36], [-3.76, 2.84, 45.35], [-3.72, 5.71, 44.8], [-3.51, 10.45, 44.35], [-4.94, 4.14, 44.28], [-2.64, 7.39, 44.28], [-1.76, 4.33, 44.21], [-1.56, 9.07, 43.75], [-4.26, 8.04, 43.2], [-6.12, 5.44, 43.21], [-1.96, 6.42, 42.59], [-3.83, 3.81, 42.58], [0.74, 7.44, 42.03], [-4.07, 5.96, 41.59], [-2.64, 2.51, 41.51], [-0.34, 5.76, 41.51], [-1.21, 8.83, 41.44], [-6.02, 7.34, 40.99], [-3.32, 8.36, 40.43], [-6.07, 4.46, 40.44], [-1.02, 6.73, 39.83], [-3.76, 2.84, 39.82], [-3.72, 5.71, 39.26], [-3.51, 10.45, 38.81], [-4.94, 4.14, 38.74], [-2.64, 7.39, 38.74], [-1.76, 4.33, 38.67], [-1.56, 9.07, 38.22], [-4.26, 8.04, 37.66], [-6.12, 5.44, 37.67], [-1.96, 6.42, 37.05], [-3.83, 3.81, 37.05], [0.74, 7.44, 36.5], [-4.07, 5.96, 36.05], [-2.64, 2.51, 35.98], [-0.34, 5.76, 35.97], [-1.21, 8.83, 35.9], [-6.02, 7.34, 35.45], [-3.32, 8.36, 34.89], [-6.07, 4.46, 34.9], [-1.03, 6.75, 34.31], [-3.8, 2.86, 34.31], [-3.69, 5.67, 33.7], [-3.56, 10.47, 33.3], [-4.96, 4.13, 33.2], [-2.66, 7.38, 33.22], [-1.73, 4.28, 33.07], [-1.62, 9.09, 32.75], [-4.25, 8.0, 32.11], [-6.11, 5.43, 32.12], [-1.94, 6.48, 31.53], [-3.89, 3.72, 31.49], [0.66, 7.52, 30.95], [-3.99, 5.86, 30.55], [-2.6, 2.42, 30.39], [-0.27, 5.8, 30.5], [-1.39, 8.9, 30.47], [-5.9, 7.26, 29.76], [-3.28, 7.99, 29.36], [-6.06, 4.58, 29.25]], "largest_force_eV_per_A": 0.039}, "notes_on_the_results": {"warnings": ["Spin–orbit coupling may close or invert PbTe's gap, so its edges may be out by a few tenths of an eV.", "The joined cell has rearranged, moving an atom of Pb in PbTe by 1.9 Å, and another search could end elsewhere.", "The comparison with measurements had no search of the whole zone, and took every spin–orbit shift from r²SCAN, so it doesn't test how the edges of PbTe are found here."]}, "run_times": ["structure search with the learned potential PET-MAD and D3 (220 atoms): 645 s on 16 vCPUs (AMD EPYC).", "r²SCAN+rVV10 potentials and edges of a bulk crystal in our DFT code, 2 runs (2 to 20 atoms): 6 to 8 s each on 16 vCPUs (AMD EPYC, Intel Xeon).", "HSE06 band edges of a bulk crystal in our DFT code (2 atoms): 7 s on 16 vCPUs (AMD EPYC).", "HSE06 band edges of a bulk crystal in our DFT code (20 atoms): 7 s on 60 vCPUs (AMD EPYC).", "r²SCAN+rVV10 relaxation of a slab in our DFT code, 3 runs (60 to 220 atoms): 65 to 1,667 s each on 16 vCPUs (Intel Xeon).", "r²SCAN+rVV10 single point of a slab in our DFT code, 3 runs (60 to 220 atoms): 93 to 1,233 s each on 16 vCPUs (Intel Xeon).", "HSE06 band edges of PbTe, at listed points and over the zone, in our DFT code (2 atoms): 8 s on 16 vCPUs (AMD EPYC).", "HSE06 band edges of PbTe over the zone, without and with spin–orbit coupling, each started from r²SCAN, in our DFT code (2 atoms): 23 s on 16 vCPUs (Intel Xeon).", "HSE06 band edges of LaRhO₃, at listed points and over the zone, in our DFT code (20 atoms): 22 s on 16 vCPUs (Intel Xeon)."]}